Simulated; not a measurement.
{"property": "how strain changes a point defect's energies", "host": "zinc-blende GaSb", "formula": "GaSb", "defect": "Si on a site of Sb paired with an interstitial H", "symbol": "Si_Sb–H_i", "method": "Plane-wave PAW DFT, in a supercell of 256 sites with one k-point away from Γ, Gaussian smearing of 0.01 eV and no symmetry, at 0 K and without vibrations, dispersion or spin–orbit coupling. Each charge starts from its own lowest site, structure and spin, which a search of many sites, rebonded shapes and random moves had found in r²SCAN and HSE06, without strain and with an older build. HSE06 relaxed the atoms to 0.005 eV/Å without strain, and to 0.01 at each strain of the series. DD-r²SCAN and r²SCAN each moved the atoms again, without strain. Each method has its own lattice and elastic constants, and its cutoff's middle is 510 eV in HSE06, 570 eV in DD-r²SCAN and 570 eV in r²SCAN. DD-r²SCAN is a dielectric-dependent global hybrid on r²SCAN, whose 6.5% of exact exchange is the inverse of r²SCAN's optical permittivity. Each relaxed cell was searched for lower electronic states. A strained one starts from the unstrained structure and magnetic order, so another form may come lower under strain. Dipoles come from the stress less the perfect supercell's, averaged over the defect's own symmetry.", "known_error": "Against measurements, and as a share of their mean size, HSE06 missed the volumes of 12 dopants in Si, Ge, GaAs and diamond by 20% on average, the pressure shifts of 16 levels in Si, Ge, GaAs and InP by 19%, and the traceless dipoles of 6 defects in Si and diamond by 26%, with every clear sign right. Most of those levels' shifts are largely the band's own. No other host was checked, and so no oxide or nitride.", "definitions": "Strain and stress are positive in tension. The conventional cell's a lies along x and its b in the plane of x and y, and tensors are listed as xx, yy, zz, yz, xz and xy. The elastic dipole is minus the formation energy's slope in the strain, with the atoms' chemical potentials fixed. The relaxation volume is that energy's slope in the pressure, where 1 Å³ is 6.24 meV/GPa. It's the crystal's change of volume at a fixed number of sites. An atom's listed neighbours are only its nearest, and may leave out bonds that are over about a tenth longer. Under biaxial strain the crystal is a film on the named plane with a free face, and under uniaxial stress a bar along the named direction with free sides, both by linear elasticity. Slopes are for the printed orientation under each equivalent plane or direction. The series takes at each sign the one that lowers the energy most, as if the defect could turn.", "notes": [], "host_crystal": {"space_group": "F-43m", "a_b_c_Å": {"HSE06": [6.141, 6.141, 6.141], "DD-r²SCAN": [6.122, 6.122, 6.122], "r²SCAN": [6.132, 6.132, 6.132]}, "volume_per_atom_Å3": {"HSE06": 28.94, "DD-r²SCAN": 28.68, "r²SCAN": 28.82}, "bulk_modulus_GPa": {"HSE06": 54, "DD-r²SCAN": 55, "r²SCAN": 54}, "elastic_constants_in_HSE06_GPa": {"C11": 87, "C12": 37, "C44": 44}, "band_gap_eV": {"HSE06": 0.73, "DD-r²SCAN": 0.73, "r²SCAN": 0.42}, "gap_under_pressure_meV_per_GPa": {"HSE06": 152.6, "DD-r²SCAN": 144.9, "r²SCAN": 141.1}}, "states": [{"charge": 0, "net_spin_μB": 0, "structure_in_HSE06": {"point_group_within_0.04_Å": "3m", "in_words": "One H lies between the sites, with 1 Si at 1.56 Å and 1 Ga at 1.78 Å. One Si has 1 H at 1.56 Å and 3 Ga at 2.43 Å, and lies 0.32 Å from a site of Sb, which in the perfect crystal has 4 neighbours at a mean 2.66 Å. The host's other largest moves are Ga by 0.37 Å.", "nearest_atoms_Å": ["H -0.45 0.45 -0.45", "Si 0.45 -0.45 0.45", "Ga -1.48 1.48 -1.48", "Ga 1.74 -1.74 -1.16", "Ga -1.16 -1.74 1.74", "Ga 1.74 1.16 1.74"]}, "Bader_charges_and_volumes_in_HSE06": "H -0.66 e and 10.1 Å³; Si +0.25 e and 23.4 Å³; the perfect host's Ga +0.44 e and 20.6 Å³; the perfect host's Sb -0.44 e and 37.3 Å³", "elastic_dipole_eV": {"HSE06": [-0.7, -0.7, -0.7, -1.0, 1.0, -1.0], "DD-r²SCAN": [-0.9, -0.9, -0.9, -0.9, 0.9, -0.9], "r²SCAN": [-0.9, -0.9, -0.9, -0.9, 0.9, -0.9]}, "relaxation_volume_Å3": {"HSE06": -2.1, "DD-r²SCAN": -2.5, "r²SCAN": -2.7}, "slopes_of_the_formation_energy": {"meV_per_%_of_biaxial_strain": {"(0 0 1), (0 1 0), (1 0 0)": {"HSE06": 8, "DD-r²SCAN": 10, "r²SCAN": 10}}, "meV_per_%_of_strain_under_uniaxial_stress": {"[1 1 0], [1 0 -1], [0 1 1]": {"HSE06": 14, "DD-r²SCAN": 14, "r²SCAN": 15}, "[1 -1 0], [0 1 -1], [1 0 1]": {"HSE06": -6, "DD-r²SCAN": -5, "r²SCAN": -4}}}}], "agreement_of_the_methods": "Each of the defect's volumes and slopes has 3 methods. Of the 3 that aren't close to zero, they agree on every sign, and their range is a median 24% of the largest size.", "series_in_HSE06": {"hydrostatic_pressure": {"volume_change_%": [-1.5, 0.0, 1.5], "pressure_GPa": [0.83, 0.0, -0.77], "band_gap_eV": [0.858, 0.734, 0.611], "charge_0": {"change_in_formation_energy_meV": [-11, 0, 10], "mean_distance_from_H_to_its_1_nearest_Si_Å": [1.56, 1.565, 1.569], "mean_distance_from_Si_to_its_1_nearest_H_Å": [1.56, 1.565, 1.569]}}, "biaxial_strain_on_(0 0 1)_unless_another_is_named": {"strain_%": [-2.0, -1.0, 0.0, 1.0, 2.0], "stress_GPa": [-2.0, -0.96, 0.0, 0.9, 1.73], "volume_change_per_unit_strain": 1.16, "band_gap_eV": [0.836, 0.788, 0.734, 0.565, 0.399], "charge_0": {"change_in_formation_energy_meV": [-20, -9, 0, 7, 13], "mean_distance_from_H_to_its_1_nearest_Si_Å": [1.557, 1.561, 1.565, 1.568, 1.571], "mean_distance_from_Si_to_its_1_nearest_H_Å": [1.557, 1.561, 1.565, 1.568, 1.571]}}, "uniaxial_stress_along_[1 1 0]_unless_another_is_named": {"strain_%": [-1.0, 0.0, 1.0], "stress_GPa": [-0.93, 0.0, 0.88], "volume_change_per_unit_strain": 0.56, "band_gap_eV": [0.717, 0.734, 0.654], "charge_0": {"direction": ["[1 1 0]", null, "[1 -1 0]"], "change_in_formation_energy_meV": [-14, 0, -7], "mean_distance_from_H_to_its_1_nearest_Si_Å": [1.565, 1.565, 1.568], "mean_distance_from_Si_to_its_1_nearest_H_Å": [1.565, 1.565, 1.568]}}}, "run_times": ["HSE06 relaxation and search for lower states of the perfect supercell, in the DFT code (256 atoms): 140 s on one H200.", "HSE06 relaxation and search for lower states, in the DFT code (257 atoms): 179 s on one H100.", "HSE06 relaxations and searches for lower states under strain of the perfect supercell, in the DFT code, 4 runs (256 atoms): 261 to 527 s each on one H200.", "HSE06 relaxations and searches for lower states under strain, in the DFT code (257 atoms): 1,271 s on one H100.", "DD-r²SCAN relaxation and search for lower states of the perfect supercell, in the DFT code (256 atoms): 174 s on one H200.", "DD-r²SCAN relaxation and search for lower states, in the DFT code (257 atoms): 212 s on one H100.", "r²SCAN relaxation and search for lower states of the perfect supercell, in the DFT code (256 atoms): 449 s on 32 vCPUs (AMD EPYC).", "r²SCAN relaxation and search for lower states, in the DFT code (257 atoms): 940 s on 32 vCPUs (AMD EPYC 9755)."]}